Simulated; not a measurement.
{"property": "how strain changes a point defect's energies", "host": "zinc-blende CdTe", "formula": "CdTe", "defect": "Ge on a site of Cd", "symbol": "Ge_Cd", "method": "Plane-wave PAW DFT, in a supercell of 256 sites with one k-point away from Γ, Gaussian smearing of 0.01 eV and no symmetry, at 0 K and without vibrations, dispersion or spin–orbit coupling. Each charge starts from its own lowest site, structure and spin, which a search of many sites, rebonded shapes and random moves had found in r²SCAN and HSE06, without strain. HSE06 relaxed the atoms to 0.005 eV/Å without strain, and to 0.01 at each strain of the series. DD-r²SCAN and r²SCAN each moved the atoms again, without strain. Each method has its own lattice and elastic constants, and its cutoff's middle is 390 eV in HSE06, 450 eV in DD-r²SCAN and 450 eV in r²SCAN. DD-r²SCAN is a dielectric-dependent global hybrid on r²SCAN, whose 13.3% of exact exchange is the inverse of r²SCAN's optical permittivity. Each relaxed cell was searched for lower electronic states, with an open shell's net spin held. A strained one starts from the unstrained structure and magnetic order, so another form may come lower under strain. Dipoles come from the stress less the perfect supercell's, averaged over the defect's own symmetry. Charged formation energies have Kumagai and Oba's correction, with r²SCAN's static permittivity and its slope in the strain. Their dipoles take the band edge's own slope, in place of the program's estimated offset.", "known_error": "Against measurements, and as a share of their mean size, HSE06 missed the volumes of 12 dopants in Si, Ge, GaAs and diamond by 20% on average, the pressure shifts of 16 levels in Si, Ge, GaAs and InP by 19%, and the traceless dipoles of 6 defects in Si and diamond by 26%, with every clear sign right. Most of those levels' shifts are largely the band's own. No other host was checked, and so no oxide or nitride.", "definitions": "Strain and stress are positive in tension. The conventional cell's a lies along x and its b in the plane of x and y, and tensors are listed as xx, yy, zz, yz, xz and xy. The elastic dipole is minus the formation energy's slope in the strain, with the atoms' chemical potentials fixed. The relaxation volume is that energy's slope in the pressure, where 1 Å³ is 6.24 meV/GPa. It's the crystal's change of volume at a fixed number of sites. An atom's listed neighbours are only its nearest, and may leave out bonds that are over about a tenth longer. A charged defect's values depend on where its electrons go, and have the Fermi level tied to the valence band's top unless they name the conduction band. Where a strain splits either edge, dipoles and slopes take its mean, while the series takes the highest valence state and the lowest conduction one. Under biaxial strain the crystal is a film on the named plane with a free face, and under uniaxial stress a bar along the named direction with free sides, both by linear elasticity.", "notes": [], "host_crystal": {"space_group": "F-43m", "a_b_c_Å": {"HSE06": [6.564, 6.564, 6.564], "DD-r²SCAN": [6.542, 6.542, 6.542], "r²SCAN": [6.557, 6.557, 6.557]}, "volume_per_atom_Å3": {"HSE06": 35.35, "DD-r²SCAN": 34.99, "r²SCAN": 35.25}, "bulk_modulus_GPa": {"HSE06": 40, "DD-r²SCAN": 42, "r²SCAN": 40}, "elastic_constants_in_HSE06_GPa": {"C11": 52, "C12": 33, "C44": 20}, "band_gap_eV": {"HSE06": 1.5, "DD-r²SCAN": 1.83, "r²SCAN": 1.17}, "gap_under_pressure_meV_per_GPa": {"HSE06": 86.0, "DD-r²SCAN": 83.7, "r²SCAN": 79.7}, "dipole_to_add_per_unit_charge_for_the_conduction_band_in_HSE06_eV": [3.4, 3.4, 3.4, 0.0, 0.0, 0.0]}, "states": [{"charge": 2, "net_spin_μB": 0, "structure_in_HSE06": {"point_group_within_0.04_Å": "-43m", "in_words": "One Ge has 4 Te at 2.64 Å, and lies on a site of Cd, which in the perfect crystal has 4 neighbours at a mean 2.84 Å.", "nearest_atoms_Å": ["Ge 0.00 0.00 0.00", "Te -1.53 -1.53 -1.53", "Te 1.53 1.53 -1.53", "Te 1.53 -1.53 1.53", "Te -1.53 1.53 1.53"]}, "Bader_charges_and_volumes_in_HSE06": "Ge +0.54 e and 21.7 Å³; the perfect host's Cd +0.63 e and 24.9 Å³; the perfect host's Te -0.63 e and 45.7 Å³", "elastic_dipole_eV": {"HSE06": [1.3, 1.3, 1.3, 0.0, 0.0, 0.0], "DD-r²SCAN": [1.2, 1.2, 1.2, 0.0, 0.0, 0.0], "r²SCAN": [1.3, 1.3, 1.3, 0.0, 0.0, 0.0]}, "relaxation_volume_Å3": {"HSE06": 5.5, "DD-r²SCAN": 4.8, "r²SCAN": 5.1}, "relaxation_volume_with_the_Fermi_level_at_the_conduction_band_Å3": {"HSE06": 33.0, "DD-r²SCAN": 31.6, "r²SCAN": 30.6}, "slopes_of_the_formation_energy": {"meV_per_%_of_biaxial_strain": {"(0 0 1)": {"HSE06": -9, "DD-r²SCAN": -8, "r²SCAN": -8}}, "meV_per_%_of_strain_under_uniaxial_stress": {"[1 1 0]": {"HSE06": -5, "DD-r²SCAN": -4, "r²SCAN": -4}}}}, {"charge": 1, "net_spin_μB": 1, "structure_in_HSE06": {"point_group_within_0.04_Å": "-43m", "in_words": "One Ge has 4 Te at 2.78 Å, and lies on a site of Cd, which in the perfect crystal has 4 neighbours at a mean 2.84 Å. The largest moments, in μB, are 0.17 on Te, 0.17 on Te, 0.16 on Te and 0.16 on Te.", "nearest_atoms_Å": ["Ge 0.00 0.00 0.00", "Te 1.60 -1.61 1.61", "Te 1.60 1.61 -1.61", "Te -1.61 -1.60 -1.60", "Te -1.61 1.60 1.60"]}, "Bader_charges_and_volumes_in_HSE06": "Ge +0.54 e and 24.1 Å³", "elastic_dipole_eV": {"HSE06": [0.8, 0.8, 0.8, 0.0, 0.0, 0.0], "DD-r²SCAN": [0.9, 0.9, 0.9, 0.0, 0.0, 0.0], "r²SCAN": [0.9, 0.9, 0.9, 0.0, 0.0, 0.0]}, "relaxation_volume_Å3": {"HSE06": 3.4, "DD-r²SCAN": 3.3, "r²SCAN": 3.6}, "relaxation_volume_with_the_Fermi_level_at_the_conduction_band_Å3": {"HSE06": 17.2, "DD-r²SCAN": 16.7, "r²SCAN": 16.4}, "slopes_of_the_formation_energy": {"meV_per_%_of_biaxial_strain": {"(0 0 1)": {"HSE06": -6, "DD-r²SCAN": -6, "r²SCAN": -6}}, "meV_per_%_of_strain_under_uniaxial_stress": {"[1 1 0]": {"HSE06": -3, "DD-r²SCAN": -3, "r²SCAN": -3}}}}, {"charge": 0, "net_spin_μB": 0, "structure_in_HSE06": {"point_group_within_0.04_Å": "-43m", "in_words": "One Ge has 4 Te at 2.90 Å, and lies on a site of Cd, which in the perfect crystal has 4 neighbours at a mean 2.84 Å.", "nearest_atoms_Å": ["Ge 0.00 0.00 0.00", "Te -1.68 -1.68 -1.68", "Te 1.68 1.68 -1.68", "Te 1.68 -1.68 1.68", "Te -1.68 1.68 1.68"]}, "Bader_charges_and_volumes_in_HSE06": "Ge +0.57 e and 26.0 Å³", "elastic_dipole_eV": {"HSE06": [1.8, 1.8, 1.8, 0.0, 0.0, 0.0], "DD-r²SCAN": [1.8, 1.8, 1.8, 0.0, 0.0, 0.0], "r²SCAN": [1.7, 1.7, 1.7, 0.0, 0.0, 0.0]}, "relaxation_volume_Å3": {"HSE06": 7.1, "DD-r²SCAN": 7.1, "r²SCAN": 6.9}, "slopes_of_the_formation_energy": {"meV_per_%_of_biaxial_strain": {"(0 0 1)": {"HSE06": -12, "DD-r²SCAN": -12, "r²SCAN": -11}}, "meV_per_%_of_strain_under_uniaxial_stress": {"[1 1 0]": {"HSE06": -6, "DD-r²SCAN": -6, "r²SCAN": -6}}}}], "levels": [{"transition": "(+2/+1)", "above_the_valence_band_eV": {"HSE06": 0.52, "DD-r²SCAN": 0.59, "r²SCAN": 0.23}, "growth_of_its_distance_from_the_valence_band_meV_per_GPa": {"HSE06": -13, "DD-r²SCAN": -9, "r²SCAN": -9}, "growth_of_its_distance_from_the_conduction_band_meV_per_GPa": {"HSE06": 99, "DD-r²SCAN": 93, "r²SCAN": 89}}, {"transition": "(+1/0)", "above_the_valence_band_eV": {"HSE06": 0.72, "DD-r²SCAN": 0.86, "r²SCAN": 0.51}, "growth_of_its_distance_from_the_valence_band_meV_per_GPa": {"HSE06": 23, "DD-r²SCAN": 23, "r²SCAN": 20}, "growth_of_its_distance_from_the_conduction_band_meV_per_GPa": {"HSE06": 63, "DD-r²SCAN": 60, "r²SCAN": 59}}], "agreement_of_the_methods": "Each of the defect's volumes and slopes has 3 methods. Of the 11 that aren't close to zero, they agree on every sign, and their range is a median 9% of the largest size. They agree on the order of the charges' volumes.", "series_in_HSE06": {"hydrostatic_pressure": {"volume_change_%": [-1.5, 0.0, 1.5], "pressure_GPa": [0.61, 0.0, -0.57], "band_gap_eV": [1.552, 1.501, 1.45], "charge_+2": {"change_in_formation_energy_meV": [20, 0, -22], "the_same_at_the_conduction_band_meV": [123, 0, -123], "mean_distance_from_Ge_to_its_4_nearest_Te_Å": [2.635, 2.643, 2.651]}, "charge_+1": {"change_in_formation_energy_meV": [12, 0, -12], "the_same_at_the_conduction_band_meV": [64, 0, -63], "mean_distance_from_Ge_to_its_4_nearest_Te_Å": [2.766, 2.78, 2.794]}, "charge_0": {"change_in_formation_energy_meV": [27, 0, -26], "mean_distance_from_Ge_to_its_4_nearest_Te_Å": [2.889, 2.904, 2.918]}, "(+2/+1)_above_the_valence_band_eV": [0.516, 0.524, 0.534], "(+1/0)_above_the_valence_band_eV": [0.734, 0.72, 0.706]}, "biaxial_strain_on_(0 0 1)": {"strain_%": [-2.0, -1.0, 0.0, 1.0, 2.0], "stress_GPa": [-0.88, -0.43, 0.0, 0.41, 0.79], "volume_change_per_unit_strain": 0.7, "band_gap_eV": [1.487, 1.497, 1.501, 1.427, 1.356], "rise_of_the_valence_top_beyond_its_mean_slope_meV": [56, 27, 0, 48, 92], "what_spin–orbit_coupling_would_add_to_that_rise_meV": [2, 1, 0, -23, -43], "charge_+2": {"change_in_formation_energy_meV": [127, 62, 0, 86, 159], "the_same_at_the_conduction_band_meV": [100, 55, 0, -61, -130], "mean_distance_from_Ge_to_its_4_nearest_Te_Å": [2.635, 2.639, 2.643, 2.647, 2.651]}, "charge_+1": {"change_in_formation_energy_meV": [64, 32, 0, 41, 76], "the_same_at_the_conduction_band_meV": [50, 28, 0, -32, -68], "mean_distance_from_Ge_to_its_4_nearest_Te_Å": [2.768, 2.774, 2.78, 2.786, 2.792]}, "charge_0": {"change_in_formation_energy_meV": [16, 11, 0, -14, -32], "mean_distance_from_Ge_to_its_4_nearest_Te_Å": [2.89, 2.897, 2.904, 2.911, 2.917]}, "(+2/+1)_above_the_valence_band_eV": [0.461, 0.494, 0.524, 0.48, 0.441], "(+1/0)_above_the_valence_band_eV": [0.673, 0.699, 0.72, 0.665, 0.612]}, "uniaxial_stress_along_[1 1 0]": {"strain_%": [-1.0, 0.0, 1.0], "stress_GPa": [-0.42, 0.0, 0.41], "volume_change_per_unit_strain": 0.35, "band_gap_eV": [1.472, 1.501, 1.464], "rise_of_the_valence_top_beyond_its_mean_slope_meV": [40, 0, 24], "what_spin–orbit_coupling_would_add_to_that_rise_meV": [-18, 0, -5], "charge_+2": {"change_in_formation_energy_meV": [84, 0, 42], "the_same_at_the_conduction_band_meV": [27, 0, -31], "mean_distance_from_Ge_to_its_4_nearest_Te_Å": [2.641, 2.643, 2.645]}, "charge_+1": {"change_in_formation_energy_meV": [42, 0, 19], "the_same_at_the_conduction_band_meV": [13, 0, -17], "mean_distance_from_Ge_to_its_4_nearest_Te_Å": [2.777, 2.78, 2.783]}, "charge_0": {"change_in_formation_energy_meV": [3, 0, -10], "mean_distance_from_Ge_to_its_4_nearest_Te_Å": [2.9, 2.904, 2.907]}, "(+2/+1)_above_the_valence_band_eV": [0.482, 0.524, 0.501], "(+1/0)_above_the_valence_band_eV": [0.682, 0.72, 0.691]}}, "run_times": ["HSE06 relaxation and search for lower states of the perfect supercell, in the DFT code (256 atoms): 171 s on one H100.", "HSE06 relaxation and search for lower states, in the DFT code, 3 runs (256 atoms): 166 to 245 s each on one H100.", "HSE06 relaxations and searches for lower states under strain of the perfect supercell, in the DFT code, 3 runs (256 atoms): 313 to 651 s each on one H100.", "HSE06 relaxations and searches for lower states under strain, in the DFT code, 3 runs (256 atoms): 1,195 to 1,251 s each on one H100.", "DD-r²SCAN relaxation and search for lower states of the perfect supercell, in the DFT code (256 atoms): 246 s on one H100.", "DD-r²SCAN relaxation and search for lower states, in the DFT code, 3 runs (256 atoms): 239 to 328 s each on one H100.", "r²SCAN relaxation and search for lower states of the perfect supercell, in the DFT code (256 atoms): 874 s on 32 vCPUs (Intel Xeon).", "r²SCAN relaxation and search for lower states, in the DFT code, 3 runs (256 atoms): 771 to 1,584 s each on 32 vCPUs (AMD EPYC 9755, Intel Xeon 6975P-C)."]}